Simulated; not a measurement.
{"property": "segregation of a dopant, solute or vacancy to a planar fault", "host": "W", "host_structure": "bcc", "fault": "top of the slip by 1/2[1 -1 1] on (1 1 0)", "guest": "Pt on a site of W", "series": ["Guests on sites of W at the top of the slip by 1/2[1 -1 1] on (1 1 0) in bcc W"], "definition": "A segregation energy is that of the cell with the guest at a site, less that with it at the reference, 10.2 Å from the fault's middle. A negative one means that the fault binds the guest. The crystal has slipped by 0.50 of the vector, where its energy is highest, so a negative one lowers the barrier to slip.", "method": "r²SCAN, with plane waves and PAW, in a fixed periodic cell of 120 sites, in which the faults lie 23 Å apart and the guest 9.0 Å from its images. The learned potential PET-MAD, which knows no charge, relaxed 15 starts, with the guest or its neighbours pushed off each site. r²SCAN relaxed every atom, from each ideal site, keeping each start's symmetry, with each atomic plane's centre held sideways. The plane waves faded out smoothly about a cutoff of 570 eV, with Gaussian smearing of 0.2 eV, and energies are taken to zero width. It was relaxed on 4×3×1 k-points, and its energy is on 7×6×2 (generalised). The DFT code's search for lower electronic states ran on each final structure, on the coarser mesh, and included magnetic ones. PBEsol and RPBE repeated the main sites as single points on r²SCAN's structures, at 330 and 330 eV. The structures were scaled by 0.995 for PBEsol and 1.009 for RPBE, which brings the pure host to that functional's own volume. There is no spin–orbit coupling, and no vibration or temperature. Neighbours are listed out to 3.35 Å, or to 1.22 times the nearest one's distance if that is more.", "known_errors": "These segregation energies haven't been checked against measurements. Wider or longer cells, or denser k-meshes, moved the energies of ten substitutional solutes in nonmagnetic elemental metals by 0.005 eV (5%) on average, and at most by 0.02. Larger cells weren't tried in compounds. A search with three times the starts and no symmetry changed one of 13 cases drawn at random, none of them an interstitial, by over 0.01 eV. That was Ni in TiN, by 0.06, which can leave its site in several directions. A metal's expansion is an estimate, corrected by the finer mesh's stress and a guessed stiffness, and can differ by 0.05 Å from its relaxed structure's.", "doubts": ["Some of these results are doubtful; see the notes after them."], "segregation_energy_on_the_site_nearest_the_fault's_middle_eV": {"r2SCAN": -1.291, "PBEsol": -1.229, "RPBE": -1.192}, "agreement": "The methods agree on the sign. They span 0.099, or 8% of their mean size.", "sites": [{"height_ang": -1.22, "segregation_energy_eV": {"r2SCAN": -1.291, "PBEsol": -1.229, "RPBE": -1.192}, "r2SCAN": {"without_the_guest": {"neighbours_ang": "6 W at 2.744, 2 W at 2.796, 4 W at 3.169", "bader_charge_e": 0.0}, "neighbours_ang": "2 W at 2.712, 2 W at 2.784, 1 W at 2.795, 1 W at 2.802, 2 W at 2.814, 2 W at 3.079, 2 W at 3.107", "move_off_the_site_ang": 0.08, "bader_charge_e": -1.28, "segregation_on_the_coarser_mesh_eV": -1.29}}, {"height_ang": -3.46, "segregation_energy_eV": {"r2SCAN": -0.357, "PBEsol": -0.318, "RPBE": -0.315}, "r2SCAN": {"without_the_guest": {"neighbours_ang": "2 W at 2.738, 6 W at 2.744, 2 W at 3.164, 4 W at 3.169", "bader_charge_e": 0.0}, "neighbours_ang": "4 W at 2.778, 2 W at 2.784, 2 W at 2.813, 2 W at 3.067, 2 W at 3.128, 2 W at 3.168", "move_off_the_site_ang": 0.06, "bader_charge_e": -1.28, "segregation_on_the_coarser_mesh_eV": -0.339}}, {"height_ang": -5.69, "segregation_energy_eV": {"r2SCAN": 0.015}, "r2SCAN": {"without_the_guest": {"neighbours_ang": "2 W at 2.738, 6 W at 2.744, 4 W at 3.166, 2 W at 3.169", "bader_charge_e": 0.0}, "neighbours_ang": "5 W at 2.780, 3 W at 2.785, 2 W at 3.120, 3 W at 3.129, 1 W at 3.134", "move_off_the_site_ang": 0.0, "bader_charge_e": -1.29, "segregation_on_the_coarser_mesh_eV": 0.035}}, {"height_ang": -7.93, "segregation_energy_eV": {"r2SCAN": 0.026}, "r2SCAN": {"without_the_guest": {"neighbours_ang": "8 W at 2.745, 6 W at 3.169", "bader_charge_e": 0.0}, "neighbours_ang": "4 W at 2.781, 3 W at 2.785, 1 W at 2.789, 3 W at 3.125, 3 W at 3.131", "move_off_the_site_ang": 0.01, "bader_charge_e": -1.29, "segregation_on_the_coarser_mesh_eV": 0.062}}, {"height_ang": -10.18, "role": "the reference", "stands_at_eV": 0.0, "r2SCAN": {"without_the_guest": {"neighbours_ang": "8 W at 2.744, 6 W at 3.169", "bader_charge_e": 0.0}, "neighbours_ang": "3 W at 2.780, 4 W at 2.784, 1 W at 2.789, 3 W at 3.123, 3 W at 3.132", "move_off_the_site_ang": 0.0, "bader_charge_e": -1.28}}], "change_in_the_fault's_energy_for_each_percent_of_those_sites_mJ_per_m2": {"about": "It's an estimate for dilute guests spread at random, with no segregation. One part sums the energies on the 6 atomic planes of W nearest the fault, and is uncertain by about 3.5, from the reference alone. The other is from the clean fault's energies in the DFT code under biaxial strains of ±2%, as each per cent changes the lattice by −0.005%, taken as alike along all axes.", "r2SCAN": -73.8, "its_parts": {"from_the_sites": -73.7, "from_the_lattice": -0.1}}, "relaxation_volume_at_the_reference_from_the_cell's_pressure_r2SCAN_ang3": -0.2, "clean_fault_r2SCAN": {"energy_mJ_per_m2": 1942, "expansion_along_the_normal_ang": 0.18, "volume_for_each_site_ang3": 16.04}, "perfect_crystal_r2SCAN": {"space_group": "Im-3m (229)", "unstrained_cell_to_which_the_indices_refer": {"a_ang": 3.169, "b_ang": 3.169, "c_ang": 3.169, "alpha": 90.0, "beta": 90.0, "gamma": 90.0}, "bulk_modulus_at_fixed_shape_and_sites_GPa": 319}, "structures_r2SCAN": {"about": "The atoms are those nearest the guest, in Å from it, with z along the fault's normal.", "cell_ang": [[7.318, -5.175, 0.0], [1.83, 10.35, 0.0], [0.457, -1.294, 22.59]], "at_a_height_of_-1.22_ang": ["Pt 0.000 0.000 0.000", "W -0.931 -1.313 -2.183", "W 0.934 1.309 -2.183", "W -2.781 0.007 0.104", "W 2.782 -0.012 0.109", "W -0.929 2.635 0.089", "W 0.932 -2.641 0.087", "W -1.373 0.013 2.455", "W 1.373 -0.016 2.456", "W -1.805 1.275 -2.142", "W 1.807 -1.279 -2.142", "W -1.789 -2.539 0.071", "W 1.793 2.537 0.072", "W 0.480 2.614 2.534", "W -0.478 -2.618 2.532", "W -2.272 2.563 2.502", "W 2.278 -2.565 2.496", "W 0.002 -0.001 -4.400", "W -0.002 3.879 -2.162", "W 3.659 1.289 -2.164", "W -3.658 -1.293 -2.164", "W 0.005 -3.882 -2.163", "W 3.661 -2.586 0.053", "W 3.207 2.591 2.497", "W -3.204 -2.594 2.498", "W 4.117 0.003 2.525", "W 0.458 -1.287 4.728", "W -0.455 1.283 4.729"], "at_the_reference": ["Pt 0.000 0.000 0.000", "W -0.931 2.618 0.002", "W 0.926 1.309 -2.270", "W 2.781 -0.006 0.003", "W 0.924 -2.625 0.003", "W -0.932 -1.316 -2.268", "W 0.925 1.309 2.277", "W -2.786 0.000 0.003", "W -0.932 -1.315 2.275", "W 1.803 2.549 0.002", "W 1.802 -1.279 -2.207", "W -1.808 1.273 -2.208", "W -1.809 -2.554 0.002", "W 1.804 -1.280 2.217", "W -1.809 1.275 2.217", "W 3.657 1.289 -2.238", "W -0.004 3.878 -2.237", "W -0.003 -0.002 -4.480", "W 3.657 1.290 2.246", "W -0.003 3.878 2.246", "W 3.656 -2.590 0.002", "W -0.002 -3.883 -2.237", "W -3.662 -1.295 -2.237", "W -0.003 -0.002 4.485", "W -0.003 -3.883 2.246", "W -3.662 -1.295 2.246"]}, "notes_on_the_results": {"doubts": ["The two farthest sites differ by 0.026 eV, or 2% of the largest energy near the fault, so the reference is that uncertain."]}, "run_times": ["r²SCAN relaxation of the perfect crystal, in the DFT code (1 atoms): 11 s on 8 vCPUs (AMD EPYC).", "r²SCAN single points of the perfect crystal, in the DFT code (10 atoms): 65 s on 8 vCPUs (AMD EPYC).", "r²SCAN relaxations and single points along a slip, in the DFT code (10 atoms): 634 s on 16 vCPUs (AMD EPYC).", "a search of a guest's sites and forms on the learned potential PET-MAD (120 atoms): 41 s on 16 vCPUs (AMD EPYC).", "r²SCAN runs of the wide cell without a guest, in the DFT code, 2 runs (120 atoms): 707 to 864 s each on 16 vCPUs (AMD EPYC, AMD EPYC 9755).", "r²SCAN relaxation and single point of a guest at one site, in the DFT code, 5 runs (120 atoms): 71 to 77 s each on one H100.", "PBEsol search for the perfect crystal's volume, in the DFT code (1 atoms): 5 s on 8 vCPUs (AMD EPYC).", "PBEsol single points on r²SCAN's structures, in the DFT code, 3 runs (120 atoms): 788 to 1,266 s each on 16 vCPUs (Intel Xeon, Intel Xeon 6975P-C).", "RPBE search for the perfect crystal's volume, in the DFT code (1 atoms): 5 s on 8 vCPUs (AMD EPYC).", "RPBE single points on r²SCAN's structures, in the DFT code, 3 runs (120 atoms): 766 to 1,226 s each on 16 vCPUs (AMD EPYC 9755, Intel Xeon 6975P-C, Intel Xeon Platinum 8488C)."]}